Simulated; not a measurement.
{"property": "nucleation of a metal on a surface: a small cluster", "metal": "Ir", "atoms": 3, "substrate": "Si(100)-(2×1), with one NH₂ and one H on each dimer, and every NH₂ on the same side of the row", "series": ["Ir clusters on Si(100)-(2×1), with one NH₂ and one H on each dimer, and every NH₂ on the same side of the row, by the number of atoms", "Clusters of 3 atoms on Si(100)-(2×1), with one NH₂ and one H on each dimer, and every NH₂ on the same side of the row, by the metal", "Clusters of 3 Ir atoms, by the substrate"], "slab": "The slab was cut from the bulk crystal, with 7 atomic layers and an H-capped back. The lowest 2 layers and their H are held. The top's arrangement is the lowest in DFT of several that annealing with the learned potential PET-MAD-S proposed. Its cell has 88 atoms.", "method": "Plane-wave PAW DFT, with a dipole correction, a 2×2 k-mesh shifted off Γ and 0.03 eV of Gaussian smearing, from which the energies are extrapolated to none. r²SCAN+rVV10 (cutoff 570 eV) chose the structures. PBEsol (510 eV) and rev-vdW-DF2 (510 eV) relaxed those again wherever they give a value, with no wider search. All are on r²SCAN+rVV10's lattice. In the DFT code each final energy had a search for lower electronic states with collinear spins, which doesn't try every magnetic order. There is no spin–orbit, zero-point or thermal term, and no vibrations were calculated. The free atom is in each method's lowest state, which needn't be the real atom's.", "search": "The learned potentials PET-MAD-S v1.6.0 and PET-OMat-S v1.0.0 (with D3) and a third one relaxed 530 random, grown and altered starts, and any that split or came within 4.3 Å of its periodic image was dropped. r²SCAN+rVV10 at 450 eV on a 1×1 k-mesh shifted off Γ began to relax 9 of their low structures, and went on with 3, of which 2 had the full settings. A potential also chose some of the relaxations' steps, but every structure here ends on DFT's own forces (at most 0.06 eV/Å, or 0.08 in the other relaxed methods).", "definitions": "On the learned potentials most of this metal's clusters break bonds of this surface, so flat and heaped ones aren't compared. The energies are of the lowest structure that was met by relaxing clusters onto the surface, and include any reaction, so the binding against free atoms is only a lower bound. A positive binding is a gain.", "known_errors": "This method missed our own marks against measurements. In r²SCAN+rVV10, dimers' binding on metals had a median error of 47% (0.09 eV; always guessing the measured median gives 34%), too strong in 6 of 14, with the right sign in 10 of 11 changes over 0.1 eV. Lone atoms' binding, nearly all on metals, had a median error of 26% (0.53 eV; always guessing the measured median gives 15%), too strong in 21 of 26, with the right sign in 48 of 62 changes over 0.1 eV. Whether the flat cluster of six is the lower gave the observed wetting in 50 of 59 pairs, and wrongly said 'wets' in 9 and 'does not wet' in 0, while guessing that metals alone are wetted gets 50. No nitride, silica or passivated face was among these. A search of twice the effort from another seed, on 5 random pairs of this sort, ended over 0.1 eV lower for 3 of 10 structures and as much higher for 1 (by at most 0.6 eV, or 4% of that one's binding against free atoms).", "doubts": ["Some of these results are doubtful; see the notes after them."], "energies_eV": {"energy per atom over the bulk metal": {"r²SCAN+rVV10": 1.04, "PBEsol": 0.82, "rev-vdW-DF2": 0.99}, "binding per atom, against free atoms": {"r²SCAN+rVV10": 6.54, "PBEsol": 7.56, "rev-vdW-DF2": 6.72}}, "structures_in_r²SCAN+rVV10": {"surface_cell_ang": [[10.87, 0.0], [0.0, 10.87]], "lowest": {"shape": "planar", "distances_between_neighbours_ang": [2.73, 2.83, 2.89], "each_atom's_nearest_in_the_slab_ang": ["H 1.88, Si 2.22, Si 2.30, Si 2.39", "H 1.61, H 1.71, Si 2.28, Si 2.40, Si 2.49", "Si 2.39, Si 2.40, Si 2.43, Si 2.45, Si 2.45, Si 2.49"], "heights_over_the_clean_slab's_highest_atom_but_H_ang": [-1.59, -1.07, -3.35], "slab_bonds_parted": {"H–Si": 2, "Si–Si": 2}, "largest_move_of_a_slab_atom_but_H_ang": 1.8, "bader_charge_e": -3.77, "atoms'_Hirshfeld_moments_muB": [0.0, 0.0, 0.0], "moment_of_the_cell_muB": 0.0, "work_function_eV": 3.61, "binding_within_the_cluster_lifted_off_and_frozen_eV": 5.88, "binding_of_that_frozen_cluster_to_the_slab_eV": 13.74, "distance_to_its_periodic_image_ang": 8.1, "atoms_from_its_middle_ang": ["Ir 1.41 -0.69 0.41", "Ir -1.39 -0.15 0.93", "Ir -0.03 0.83 -1.35"], "nearest_slab_atoms_ang": ["H -1.85 -0.67 2.38", "H 0.10 -0.43 1.73", "Si 3.01 -1.89 1.36", "Si -1.28 2.04 0.29", "Si 0.68 -2.52 -0.78", "Si 3.35 0.12 -0.73", "Si 0.59 0.29 -3.60", "Si -2.38 0.01 -1.25", "Si 2.14 1.68 -2.03", "Si -0.70 -1.33 -2.27", "Si 0.63 3.15 -0.89", "Si -3.80 -0.60 0.52", "H -1.48 -3.20 2.11"]}}, "lone_adatom": {"in_r²SCAN+rVV10": {"each_atom's_nearest_in_the_slab_ang": ["Si 2.34, Si 2.42, Si 2.44, Si 2.44, Si 2.44, Si 2.45"], "heights_over_the_clean_slab's_highest_atom_but_H_ang": [-1.98], "slab_bonds_parted": {"Si–Si": 3}, "largest_move_of_a_slab_atom_but_H_ang": 0.96, "bader_charge_e": -1.88, "atoms'_Hirshfeld_moments_muB": [0.3], "moment_of_the_cell_muB": 1.0, "highest_filled_and_lowest_empty_level_on_the_mesh_from_the_vacuum_eV": [-4.03, -3.66]}}, "free_atom's_unpaired_electrons": {"r²SCAN+rVV10": 3.0, "PBEsol": 3.0, "rev-vdW-DF2": 3.0, "HSE06+D3(BJ)": 3.0}, "bulk_metal_cohesive_energy_eV": {"r²SCAN+rVV10": 7.58, "PBEsol": 8.38, "rev-vdW-DF2": 7.71}, "clean_slab_in_r²SCAN+rVV10": {"band_edges_from_the_vacuum_on_a_2x2_mesh_through_Gamma_eV": [-4.46, -3.2]}, "other_runs": "Those of the lone adatom, the clean slab and the other references are in this pair's record of two atoms, and each smaller cluster's in its own.", "notes_on_the_results": {"doubts": ["The lone adatom lies 2.0 Å below the slab's highest atom but H, and so in the surface or a hollow of it.", "An atom of the lowest cluster of 2 lies 1.9 Å below the slab's highest atom but H, and so in the surface or a hollow of it.", "Under the lowest cluster, a slab atom over 4.5 Å away moved by 1.2 Å, so its energy may include a change of the surface itself.", "An atom of the lowest cluster lies 3.4 Å below the slab's highest atom but H, and so in the surface or a hollow of it.", "Where a surface reacts, a wider search often finds a lower lone adatom, and this one has had none. So no binding of a lone adatom, or against one, is given.", "On the learned potentials, bonds of the slab parted under 100% of the clusters of four that were let down on it. Such structures are many, so a lower one may well have been missed, for the lone adatom too."]}, "run_times": ["relaxations with a learned potential, and not DFT, 2 runs (91 atoms): 12 to 32 s each on one shared H100.", "search for a cluster's structures on the learned potential PET-MAD-S v1.6.0 (91 atoms): 1,474 s on 8 vCPUs (Intel Xeon).", "search for a cluster's structures on the learned potential PET-OMat-S v1.0.0 (91 atoms): 1,173 s on 8 vCPUs (Intel Xeon).", "r²SCAN+rVV10 points of a first look at a cluster, in the DFT code, 6 runs (91 atoms): 123 to 203 s each on 8 vCPUs (AMD EPYC 9755, Intel Xeon).", "r²SCAN+rVV10 points of a first look at a cluster (first steps chosen on PET-MAD-S v1.6.0, corrected to them), in the DFT code, 2 runs (91 atoms): 169 to 244 s each on 8 vCPUs (Intel Xeon).", "r²SCAN+rVV10 points of a first look at a cluster (first steps chosen on PET-OMat-S v1.0.0, corrected to them), in the DFT code (91 atoms): 152 s on 8 vCPUs (Intel Xeon).", "r²SCAN+rVV10 points that relax a cluster (first steps chosen on PET-MAD-S v1.6.0, corrected to them), in the DFT code, 2 runs (91 atoms): 124 to 389 s each on 8 vCPUs (AMD EPYC 9755, Intel Xeon).", "r²SCAN+rVV10 points that relax a cluster (first steps chosen on PET-OMat-S v1.0.0, corrected to them), in the DFT code (91 atoms): 520 s on 8 vCPUs (Intel Xeon).", "r²SCAN+rVV10 points that relax a cluster, with the search for lower states (first steps chosen on PET-MAD-S v1.6.0, corrected to them), in the DFT code (91 atoms): 415 s on 16 vCPUs (Intel Xeon).", "r²SCAN+rVV10 points that relax a cluster, with the search for lower states (first steps chosen on PET-OMat-S v1.0.0, corrected to them), in the DFT code (91 atoms): 439 s on 16 vCPUs (Intel Xeon 6975P-C).", "PBEsol points that relax a cluster, with the search for lower states (first steps chosen on PET-OMat-S v1.0.0, corrected to them), in the DFT code (91 atoms): 254 s on 16 vCPUs (Intel Xeon Platinum 8488C).", "rev-vdW-DF2 points that relax a cluster, with the search for lower states (first steps chosen on PET-OMat-S v1.0.0, corrected to them), in the DFT code (91 atoms): 244 s on 16 vCPUs (Intel Xeon).", "r²SCAN+rVV10 single points of a cluster lifted off its slab, with the search for lower states, in the DFT code (3 atoms): 361 s on 8 vCPUs (AMD EPYC)."]}